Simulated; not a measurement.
{"material": "C2/m In₂Si₂O₇(010) on P6₃/mmc SrCuAs(0001)", "family": "junctions of semiconductors and insulators", "design": {"substrate": "SrCuAs", "film": "In2Si2O7", "fit": 1}, "method": "One abrupt interface between two stoichiometric slabs in vacuum, at 0 K, with the film strained to the substrate. Indices are on the axes of each space group's standard setting. Each crystal was relaxed beforehand in r²SCAN+rVV10 in VASP. The learned potential PET-MAD ranked its faces and endings, and with D3 chose the arrangement, and but for magnetic metals and some other magnets set the film's thinning and inner displacements and each slab's far face, which DFT holds as they are. r²SCAN+rVV10 in our DFT code (PAW, 480 eV, dipole correction) relaxed up to 6 Å on each side of the interface, and the same atoms of each slab alone, for up to three pairs of endings. The values are those of the pair with the highest work of separation less the cost of its two cuts, which is the potential's less what the bare slabs gain in DFT. Band edges are those of the unstrained bulk crystals in HSE06, plus any spin–orbit shift from r²SCAN in VASP, lined up by the atoms' potentials in each slab's middle, and followed to the interface along any field there.", "check_against_measurements": {"summary": "The valence offsets were compared with published measurements on 103 pairs, whatever face was measured, and the conduction offsets on 40, many of them derived from measured gaps. They were 0.91 and 0.93 eV off (root mean square). Half of the valence offsets were within 0.38 eV, but 19 missed by over 1 eV, and the worst by 3.9 eV. Sorted afterwards, those with a face that is said to be made neutral by a partly filled plane, or with a warning of a field, did no better than predicting no change, and those with a gap of over 6 eV were about 1.2 eV off. The work and the dipole are unchecked. About a fifth of the library was added after this comparison: most of its magnets, ordered alloys and semimetals, every crystal of over 24 atoms, and those with Pr, Nd or a noble gas.", "properties": {"valence offset": {"bar": "missed, with a mean error in a change of 0.92 eV, against a bar of 0.35 and 1.76 for predicting no change", "least_change_taken_as_resolved": "0.95 eV"}, "conduction offset": {"bar": "missed, with a mean error in a change of 0.70 eV, against a bar of 0.35 and 1.42 for predicting no change", "least_change_taken_as_resolved": "0.95 eV"}}}, "warnings": ["Nothing tests how far the two crystals would react in time, or whether this interface could be grown. Other faces, endings or oxygen contents can give very different values."], "caution": "Some of these results are doubtful; see the notes after them.", "substrate": {"formula": "SrCuAs", "space_group": "P6_3/mmc", "lattice_lengths_A": [4.242, 4.242, 8.512], "face": "(0001)", "cells_in_the_ending": 2, "outer_planes_before_relaxing": "Sr, Cu₂As₂ at 2.1 Å", "on_the_relaxed_bare_face": "each element's outermost atom lies at a depth of 0.0 Å for Sr, 1.6 Å for As and 1.7 Å for Cu", "hse06_gap_eV": 0.52, "r2scan_rvv10_gap_without_spin_orbit_coupling_eV": 0.11, "spin_orbit_coupling_included": true, "bare_ionisation_energy_eV": 1.93, "bare_electron_affinity_eV": 1.4}, "film": {"formula": "In2Si2O7", "space_group": "C2/m", "lattice_lengths_A": [6.643, 8.621, 4.704], "face": "(010)", "cells_in_the_ending": 1, "outer_planes_before_relaxing": "In, O₂ at 0.3 Å, Si₂O₃ at 1.7 Å", "on_the_relaxed_bare_face": "each element's outermost atom lies at a depth of 0.0 Å for O, 0.1 Å for In and 1.4 Å for Si", "note": "The lattice lengths are the unstrained crystal's, and the bare levels the strained film's.", "hse06_gap_eV": 4.78, "r2scan_rvv10_gap_without_spin_orbit_coupling_eV": 3.6, "spin_orbit_coupling_included": true, "bare_ionisation_energy_eV": 7.95, "bare_electron_affinity_eV": 3.17}, "fit": "3 cells of In₂Si₂O₇(010) on 6 of SrCuAs(0001), with [101] along [01-10], in 93.5 Å² and 273 atoms; the film is strained by +5.0% and −2.6% in the plane and −1.7% along its normal", "values": {"valence_offset_eV": -2.65, "conduction_offset_eV": 1.61, "work_of_separation_J_per_m2": 2.41, "shortest_distance_across_A": 2.27, "interface_dipole_eV": 3.37, "alignment": "straddling (type I), with the lower conduction edge in SrCuAs and the higher valence edge in SrCuAs"}, "standard_errors": {}, "definitions": {"valence_offset_eV": "The film's valence edge less the substrate's.", "conduction_offset_eV": "The film's conduction edge less the substrate's.", "work_of_separation_J_per_m2": "The energy to part the interface into two relaxed slabs, with the film still strained.", "shortest_distance_across_A": "The shortest distance between an atom of the substrate and one of the film.", "interface_dipole_eV": "How far joining raises the film's levels against the substrate's, from where a common vacuum level puts them."}, "search": ["the learned potential PET-MAD, with D3's dispersion, relaxed 32 placings, and has a work of separation of 2.37 J/m² for this one", "SrCuAs(0001) is made neutral by a partly filled outer plane, and ends, before relaxing and in 2 cells of its face, in Sr, Cu₂As₂ at 2.1 Å", "In₂Si₂O₇ ends, before relaxing and in one cell of its face, in In, O₂ at 0.3 Å, Si₂O₃ at 1.7 Å"], "other_endings": [], "bonding": "shortest distance across 2.27 Å (O–Sr, the film's atom first); contacts within 1.17 times their covalent radii and 0.7 Å of both atoms' shortest: O–Sr 13.9 per nm² at 2.27–2.80 Å, In–Cu 5.3 per nm² at 2.55–3.01 Å, In–As 4.3 per nm² at 2.75–2.95 Å, Si–Sr 1.1 per nm² at 2.94 Å", "structure": {"cell_A": [[-6.363, -3.674, 0.0], [6.363, -11.021, 0.0], [0.0, 0.0, 60.48]], "symbols": "Sr Cu As Cu As Sr Sr Cu As Cu As Sr Sr Cu As Cu As Sr Sr Cu As Cu As Sr Sr Cu As Cu As Sr Sr Cu As Cu As Sr Sr Cu As Cu As Sr Sr Cu As Cu As Sr Sr Cu As Cu As Sr Sr Cu As Cu As Sr Sr Cu As Cu As Sr Sr Cu As Cu As Sr Sr Cu As Cu As Sr Sr Cu As Cu As Sr Sr Cu As Cu As Sr Sr Cu As Cu As Sr Sr Cu As Cu As Sr Sr Cu As Cu As Sr In O O Si Si O O O O O In In O O Si Si O O O O O In In O O Si Si O O O O O In In O O Si Si O O O O O In In O O Si Si O O O O O In In O O Si Si O O O O O In In O O Si Si O O O O O In In O O Si Si O O O O O In In O O Si Si O O O O O In In O O Si Si O O O O O In In O O Si Si O O O O O In In O O Si Si O O O O O In In O O Si Si O O O O O In In O O Si Si O O O O O In In O O Si Si O O O O O In", "substrate_atoms": 108, "positions_from_the_learned_potential_A": [[-2.06, -10.98, 7.33], [-0.06, -4.93, 9.02], [2.1, -6.14, 9.0], [-2.07, -8.54, 9.16], [0.01, -9.79, 9.14], [4.23, -7.35, 11.22], [0.01, -7.34, 11.19], [2.12, -6.12, 13.32], [-0.0, -4.9, 13.32], [-0.0, -9.8, 13.32], [-2.12, -8.57, 13.32], [-2.12, -11.02, 15.45], [-0.0, -7.35, 15.45], [-0.0, -4.9, 17.57], [2.12, -6.12, 17.57], [-2.12, -8.57, 17.57], [-0.0, -9.8, 17.57], [-2.12, -11.02, 19.7], [-0.0, -7.35, 19.7], [2.12, -6.12, 21.83], [-0.0, -4.9, 21.83], [-0.0, -9.8, 21.83], [-2.12, -8.57, 21.83], [-2.12, -11.02, 23.96], [-0.0, -7.35, 23.96], [-0.0, -4.9, 26.09], [2.12, -6.12, 26.09], [-2.12, -8.57, 26.09], [-0.0, -9.8, 26.09], [4.24, -7.37, 28.22], [0.02, -7.38, 28.22], [2.22, -6.15, 30.3], [0.06, -4.95, 30.22], [-0.01, -9.77, 30.28], [-2.11, -8.57, 30.32], [0.43, -7.2, 32.69], [-4.18, -7.31, 7.33], [-2.18, -1.26, 9.02], [-0.03, -2.46, 9.0], [-4.19, -4.87, 9.16], [-2.11, -6.12, 9.14], [2.11, -3.68, 11.22], [-2.11, -3.67, 11.19], [-0.0, -2.45, 13.32], [-2.12, -1.22, 13.32], [-2.12, -6.12, 13.32], [-4.24, -4.9, 13.32], [2.12, -3.67, 15.45], [-2.12, -3.67, 15.45], [-2.12, -1.22, 17.57], [-0.0, -2.45, 17.57], [-4.24, -4.9, 17.57], [-2.12, -6.12, 17.57], [2.12, -3.67, 19.7], [-2.12, -3.67, 19.7], [-0.0, -2.45, 21.83], [-2.12, -1.22, 21.83], [-2.12, -6.12, 21.83], [-4.24, -4.9, 21.83], [2.12, -3.67, 23.96], [-2.12, -3.67, 23.96], [-2.12, -1.22, 26.09], [-0.0, -2.45, 26.09], [-4.24, -4.9, 26.09], [-2.12, -6.12, 26.09], [2.11, -3.67, 28.22], [-2.1, -3.64, 28.27], [-0.02, -2.34, 30.64], [4.19, -12.22, 30.24], [-2.11, -6.13, 30.28], [-4.28, -4.9, 30.02], [-3.23, -4.79, 32.86], [0.06, -14.66, 7.33], [2.06, -8.61, 9.02], [4.22, -9.81, 9.0], [0.06, -12.21, 9.16], [2.13, -13.46, 9.14], [6.35, -11.03, 11.22], [2.13, -11.01, 11.19], [4.24, -9.8, 13.32], [2.12, -8.57, 13.32], [2.12, -13.47, 13.32], [-0.0, -12.25, 13.32], [0.0, 0.0, 15.45], [2.12, -11.02, 15.45], [2.12, -8.57, 17.57], [4.24, -9.8, 17.57], [-0.0, -12.25, 17.57], [2.12, -13.47, 17.57], [0.0, 0.0, 19.7], [2.12, -11.02, 19.7], [4.24, -9.8, 21.83], [2.12, -8.57, 21.83], [2.12, -13.47, 21.83], [-0.0, -12.25, 21.83], [0.0, 0.0, 23.96], [2.12, -11.02, 23.96], [2.12, -8.57, 26.09], [4.24, -9.8, 26.09], [-0.0, -12.25, 26.09], [2.12, -13.47, 26.09], [6.32, -11.01, 28.26], [2.1, -11.03, 28.26], [4.21, -9.79, 30.47], [2.11, -8.6, 30.2], [-4.26, -2.49, 30.39], [-0.07, -12.23, 30.35], [1.71, -11.16, 32.8], [-5.3, -5.27, 53.02], [-3.92, -6.74, 53.15], [-0.33, -5.02, 53.15], [-0.7, -4.16, 51.8], [-3.55, -7.6, 51.8], [-2.13, -8.33, 52.05], [0.26, -2.86, 51.54], [1.85, -5.23, 51.53], [-0.7, -5.12, 50.45], [-3.56, -6.64, 50.46], [-5.31, -5.27, 49.98], [-2.13, -10.78, 49.1], [-0.47, -2.38, 48.75], [2.57, -5.71, 48.75], [2.5, -4.74, 47.43], [-0.39, -3.35, 47.43], [1.06, -4.04, 47.43], [-2.83, -7.15, 47.43], [-1.43, -4.61, 47.43], [2.57, -5.69, 46.09], [-0.46, -2.4, 46.09], [-2.13, -10.78, 45.8], [-5.31, -5.27, 44.83], [-3.65, -6.69, 44.54], [-0.61, -5.08, 44.54], [-0.68, -4.13, 43.2], [-3.57, -7.63, 43.2], [-2.13, -8.33, 43.2], [0.36, -2.86, 43.2], [1.76, -5.23, 43.2], [-0.61, -5.08, 41.86], [-3.65, -6.68, 41.86], [-5.31, -5.27, 41.56], [-2.13, -10.78, 40.6], [-0.46, -2.4, 40.3], [2.58, -5.69, 40.3], [2.5, -4.74, 38.96], [-0.39, -3.35, 38.96], [1.06, -4.04, 38.96], [-2.83, -7.15, 38.96], [-1.43, -4.61, 38.96], [2.57, -5.68, 37.62], [-0.44, -2.39, 37.61], [-2.11, -10.8, 37.35], [1.01, -6.5, 36.34], [-3.68, -6.7, 35.94], [-0.61, -5.09, 36.22], [-0.93, -4.18, 34.93], [-3.62, -7.85, 34.76], [-2.46, -3.73, 35.15], [-0.04, -2.81, 34.61], [1.51, -5.21, 34.62], [-0.88, -4.98, 33.48], [-3.65, -7.1, 33.29], [0.77, -3.81, 32.62], [1.06, -6.49, 53.02], [2.44, -7.97, 53.15], [-0.33, -9.92, 53.15], [-0.7, -9.06, 51.8], [2.81, -8.82, 51.8], [4.24, -9.56, 52.05], [0.26, -7.75, 51.54], [1.85, -10.13, 51.53], [-0.7, -10.01, 50.45], [2.81, -7.87, 50.46], [1.05, -6.49, 49.98], [4.24, -12.0, 49.1], [-0.47, -7.28, 48.75], [2.57, -10.61, 48.75], [2.5, -9.64, 47.43], [-0.39, -8.25, 47.43], [1.06, -8.94, 47.43], [3.54, -8.37, 47.43], [-1.43, -9.51, 47.43], [2.57, -10.59, 46.09], [-0.46, -7.3, 46.09], [4.24, -12.01, 45.8], [1.06, -6.49, 44.83], [2.72, -7.91, 44.54], [-0.61, -9.98, 44.54], [-0.68, -9.03, 43.2], [2.79, -8.86, 43.2], [4.24, -9.56, 43.2], [0.36, -7.76, 43.2], [1.76, -10.12, 43.2], [-0.61, -9.98, 41.86], [2.72, -7.91, 41.86], [1.06, -6.49, 41.56], [4.24, -12.01, 40.6], [-0.46, -7.3, 40.3], [2.58, -10.59, 40.3], [2.5, -9.64, 38.96], [-0.39, -8.25, 38.96], [1.06, -8.94, 38.96], [3.54, -8.37, 38.96], [-1.43, -9.51, 38.96], [2.62, -10.56, 37.63], [-0.49, -7.31, 37.62], [4.28, -11.99, 37.35], [1.14, -11.35, 36.36], [2.68, -7.76, 36.08], [-0.53, -10.13, 36.07], [-0.74, -9.14, 34.82], [3.05, -8.73, 34.83], [-2.31, -8.74, 34.93], [0.14, -7.81, 34.86], [2.17, -10.08, 34.82], [-0.51, -9.84, 33.34], [2.9, -7.96, 33.37], [-1.99, -10.86, 32.09], [1.06, -11.39, 53.02], [2.44, -12.87, 53.15], [6.03, -11.14, 53.15], [5.66, -10.29, 51.8], [-3.55, -2.7, 51.8], [-2.13, -3.44, 52.05], [0.26, -12.65, 51.54], [-4.52, -4.0, 51.53], [5.67, -11.24, 50.45], [2.81, -12.77, 50.46], [1.05, -11.39, 49.98], [-2.13, -5.88, 49.1], [-0.47, -12.18, 48.75], [-3.79, -4.49, 48.75], [-3.86, -3.52, 47.43], [-0.39, -13.14, 47.43], [1.06, -13.84, 47.43], [-2.83, -2.25, 47.43], [4.94, -10.74, 47.43], [-3.79, -4.47, 46.09], [-0.46, -12.2, 46.09], [-2.13, -5.88, 45.8], [1.06, -11.39, 44.83], [2.72, -12.81, 44.54], [5.76, -11.2, 44.54], [5.68, -10.25, 43.2], [-3.57, -2.74, 43.2], [-2.13, -3.43, 43.2], [0.36, -12.66, 43.2], [-4.61, -4.0, 43.2], [5.76, -11.2, 41.86], [2.72, -12.81, 41.86], [1.06, -11.39, 41.56], [-2.13, -5.88, 40.6], [-0.46, -12.2, 40.3], [-3.79, -4.47, 40.3], [-3.86, -3.52, 38.96], [-0.39, -13.14, 38.96], [1.06, -13.84, 38.96], [-2.83, -2.25, 38.96], [4.94, -10.74, 38.96], [-3.85, -4.5, 37.62], [-0.42, -12.19, 37.63], [-2.2, -5.9, 37.36], [-5.35, -5.28, 36.23], [2.74, -12.78, 36.17], [5.73, -11.17, 36.0], [5.78, -10.07, 34.78], [-3.84, -2.73, 34.87], [4.63, -8.96, 35.12], [0.78, -12.78, 34.68], [-4.78, -4.06, 34.59], [5.29, -10.68, 33.36], [-3.28, -2.12, 33.41], [-1.23, -1.6, 32.88]], "relaxed_positions_A": [[-2.06, -10.98, 7.33], [-0.06, -4.93, 9.02], [2.1, -6.14, 9.0], [-2.07, -8.54, 9.16], [0.01, -9.79, 9.14], [4.23, -7.35, 11.22], [0.01, -7.34, 11.19], [2.12, -6.12, 13.32], [0.0, -4.9, 13.32], [0.0, -9.8, 13.32], [-2.12, -8.57, 13.32], [-2.12, -11.02, 15.45], [0.0, -7.35, 15.45], [0.0, -4.9, 17.57], [2.12, -6.12, 17.57], [-2.12, -8.57, 17.57], [0.0, -9.8, 17.57], [-2.12, -11.02, 19.7], [0.0, -7.35, 19.7], [2.12, -6.12, 21.83], [0.0, -4.9, 21.83], [0.0, -9.8, 21.83], [-2.12, -8.57, 21.83], [-2.12, -11.02, 23.96], [0.0, -7.35, 23.96], [0.0, -4.9, 26.09], [2.12, -6.12, 26.09], [-2.12, -8.57, 26.09], [0.0, -9.8, 26.09], [4.24, -7.35, 28.19], [-0.0, -7.35, 28.2], [2.24, -6.1, 30.37], [0.07, -4.96, 30.25], [0.04, -9.71, 30.4], [-2.09, -8.58, 30.36], [0.71, -6.94, 32.95], [-4.18, -7.31, 7.33], [-2.18, -1.26, 9.02], [-0.03, -2.46, 9.0], [-4.19, -4.87, 9.16], [-2.11, -6.12, 9.14], [2.11, -3.68, 11.22], [-2.11, -3.67, 11.19], [0.0, -2.45, 13.32], [-2.12, -1.22, 13.32], [-2.12, -6.12, 13.32], [-4.24, -4.9, 13.32], [2.12, -3.67, 15.45], [-2.12, -3.67, 15.45], [-2.12, -1.22, 17.57], [0.0, -2.45, 17.57], [-4.24, -4.9, 17.57], [-2.12, -6.12, 17.57], [2.12, -3.67, 19.7], [-2.12, -3.67, 19.7], [0.0, -2.45, 21.83], [-2.12, -1.22, 21.83], [-2.12, -6.12, 21.83], [-4.24, -4.9, 21.83], [2.12, -3.67, 23.96], [-2.12, -3.67, 23.96], [-2.12, -1.22, 26.09], [0.0, -2.45, 26.09], [-4.24, -4.9, 26.09], [-2.12, -6.12, 26.09], [2.1, -3.65, 28.22], [-2.08, -3.62, 28.25], [-0.01, -2.25, 30.55], [4.11, -12.11, 30.19], [-2.07, -6.09, 30.35], [-4.23, -4.87, 30.07], [-3.19, -4.9, 33.02], [0.06, -14.66, 7.33], [2.06, -8.61, 9.02], [4.22, -9.81, 9.0], [0.06, -12.21, 9.16], [2.13, -13.46, 9.14], [6.35, -11.03, 11.22], [2.13, -11.01, 11.19], [4.24, -9.8, 13.32], [2.12, -8.57, 13.32], [2.12, -13.47, 13.32], [0.0, -12.25, 13.32], [0.0, 0.0, 15.45], [2.12, -11.02, 15.45], [2.12, -8.57, 17.57], [4.24, -9.8, 17.57], [0.0, -12.25, 17.57], [2.12, -13.47, 17.57], [0.0, 0.0, 19.7], [2.12, -11.02, 19.7], [4.24, -9.8, 21.83], [2.12, -8.57, 21.83], [2.12, -13.47, 21.83], [0.0, -12.25, 21.83], [0.0, 0.0, 23.96], [2.12, -11.02, 23.96], [2.12, -8.57, 26.09], [4.24, -9.8, 26.09], [0.0, -12.25, 26.09], [2.12, -13.47, 26.09], [6.33, -11.0, 28.24], [2.07, -11.0, 28.21], [4.22, -9.7, 30.51], [2.09, -8.54, 30.24], [-4.25, -2.47, 30.44], [-0.08, -12.17, 30.37], [1.65, -11.2, 32.91], [-5.29, -5.34, 53.14], [-3.9, -6.82, 53.27], [-0.31, -5.09, 53.27], [-0.69, -4.24, 51.92], [-3.53, -7.68, 51.92], [-2.11, -8.41, 52.17], [0.28, -2.93, 51.66], [1.86, -5.3, 51.65], [-0.68, -5.19, 50.57], [-3.54, -6.72, 50.58], [-5.29, -5.34, 50.09], [-2.11, -10.86, 49.21], [-0.45, -2.46, 48.87], [2.59, -5.79, 48.87], [2.52, -4.82, 47.55], [-0.38, -3.42, 47.55], [1.07, -4.12, 47.55], [-2.81, -7.23, 47.55], [-1.41, -4.69, 47.55], [2.59, -5.77, 46.21], [-0.45, -2.47, 46.21], [-2.11, -10.86, 45.92], [-5.29, -5.35, 44.95], [-3.63, -6.76, 44.66], [-0.59, -5.15, 44.66], [-0.66, -4.21, 43.32], [-3.56, -7.71, 43.32], [-2.11, -8.41, 43.32], [0.37, -2.94, 43.32], [1.77, -5.3, 43.32], [-0.59, -5.16, 41.98], [-3.63, -6.76, 41.98], [-5.29, -5.35, 41.68], [-2.11, -10.86, 40.72], [-0.45, -2.48, 40.42], [2.59, -5.77, 40.42], [2.52, -4.82, 39.08], [-0.38, -3.42, 39.08], [1.07, -4.12, 39.08], [-2.81, -7.23, 39.08], [-1.41, -4.69, 39.08], [2.59, -5.74, 37.73], [-0.43, -2.46, 37.73], [-2.09, -10.87, 37.46], [1.02, -6.6, 36.49], [-3.63, -6.75, 36.0], [-0.64, -5.21, 36.31], [-0.88, -4.21, 35.07], [-3.65, -7.91, 34.83], [-2.41, -3.74, 35.2], [0.08, -2.92, 34.87], [1.58, -5.38, 34.83], [-0.8, -4.98, 33.59], [-3.81, -7.18, 33.35], [0.58, -3.54, 32.67], [1.07, -6.57, 53.14], [2.46, -8.04, 53.27], [-0.31, -9.99, 53.27], [-0.69, -9.14, 51.92], [2.83, -8.9, 51.92], [4.25, -9.63, 52.17], [0.28, -7.83, 51.66], [1.86, -10.2, 51.65], [-0.68, -10.09, 50.57], [2.82, -7.94, 50.58], [1.07, -6.57, 50.09], [4.25, -12.08, 49.21], [-0.45, -7.36, 48.87], [2.59, -10.69, 48.87], [2.52, -9.72, 47.55], [-0.38, -8.32, 47.55], [1.07, -9.02, 47.55], [3.55, -8.45, 47.55], [-1.41, -9.59, 47.55], [2.59, -10.67, 46.21], [-0.45, -7.37, 46.21], [4.25, -12.08, 45.92], [1.07, -6.57, 44.95], [2.73, -7.99, 44.66], [-0.59, -10.05, 44.66], [-0.66, -9.1, 43.32], [2.81, -8.93, 43.32], [4.25, -9.63, 43.32], [0.37, -7.84, 43.32], [1.77, -10.2, 43.32], [-0.59, -10.05, 41.98], [2.73, -7.99, 41.98], [1.07, -6.57, 41.68], [4.25, -12.08, 40.72], [-0.45, -7.37, 40.42], [2.59, -10.66, 40.42], [2.52, -9.72, 39.08], [-0.38, -8.32, 39.08], [1.07, -9.02, 39.08], [3.55, -8.45, 39.08], [-1.41, -9.59, 39.08], [2.63, -10.64, 37.75], [-0.49, -7.4, 37.74], [4.3, -12.06, 37.46], [1.14, -11.39, 36.47], [2.7, -7.85, 36.21], [-0.55, -10.17, 36.15], [-0.73, -9.2, 34.86], [3.07, -8.81, 34.95], [-2.25, -8.69, 34.88], [0.23, -7.93, 34.94], [2.19, -10.16, 34.93], [-0.5, -10.0, 33.43], [2.95, -8.04, 33.48], [-1.98, -10.9, 32.16], [1.07, -11.47, 53.14], [2.46, -12.94, 53.27], [6.05, -11.22, 53.27], [5.68, -10.36, 51.92], [-3.53, -2.78, 51.92], [-2.11, -3.51, 52.17], [0.28, -12.73, 51.66], [-4.5, -4.08, 51.65], [5.68, -11.32, 50.57], [2.82, -12.84, 50.58], [1.07, -11.47, 50.09], [-2.11, -5.96, 49.21], [-0.45, -12.25, 48.87], [-3.77, -4.56, 48.87], [-3.85, -3.59, 47.55], [-0.38, -13.22, 47.55], [1.07, -13.92, 47.55], [-2.81, -2.33, 47.55], [4.95, -10.81, 47.55], [-3.77, -4.54, 46.21], [-0.45, -12.27, 46.21], [-2.11, -5.96, 45.92], [1.07, -11.47, 44.95], [2.73, -12.89, 44.66], [5.77, -11.28, 44.66], [5.7, -10.33, 43.32], [-3.56, -2.81, 43.32], [-2.11, -3.51, 43.32], [0.37, -12.74, 43.32], [-4.59, -4.08, 43.32], [5.77, -11.28, 41.98], [2.73, -12.88, 41.98], [1.07, -11.47, 41.68], [-2.11, -5.96, 40.72], [-0.45, -12.27, 40.42], [-3.77, -4.54, 40.42], [-3.85, -3.59, 39.08], [-0.38, -13.22, 39.08], [1.07, -13.92, 39.08], [-2.81, -2.33, 39.08], [4.95, -10.81, 39.08], [-3.83, -4.58, 37.74], [-0.39, -12.25, 37.76], [-2.2, -5.99, 37.47], [-5.32, -5.35, 36.34], [2.75, -12.83, 36.26], [5.75, -11.25, 36.1], [5.79, -10.14, 34.89], [-3.8, -2.76, 34.95], [4.64, -9.04, 35.26], [0.78, -12.83, 34.8], [-4.74, -4.1, 34.71], [5.33, -10.69, 33.44], [-3.3, -2.14, 33.47], [-1.36, -1.53, 32.76]], "largest_force_eV_per_A": 0.077}, "notes_on_the_results": {"warnings": ["Alone, the slab of SrCuAs has states deep in its gap, as a face that isn't fully reconstructed does. Its bare levels, the dipole and the work may therefore be far from a real surface's, and so may the line-up where the crystals hardly bond.", "The joined cell has next to no gap in r²SCAN, so the offsets depend on how the states there are filled.", "The joined cell has rearranged, moving an atom of Sr in SrCuAs by 1.7 Å and an atom of In in In₂Si₂O₇ by 3.3 Å, and another search could end elsewhere.", "The crystals have begun to react or mix, and the values include that. These atoms have lost at least half of their shortest bonds to their own crystal, and are bonded to the other: 1 In of In₂Si₂O₇ (from O to As) and 1 In of In₂Si₂O₇ (from O to Cu)."]}, "run_times": ["structure search with the learned potential PET-MAD and D3 (273 atoms): 830 s on 16 vCPUs (AMD EPYC).", "r²SCAN+rVV10 potentials and edges of a bulk crystal in our DFT code, 2 runs (6 to 11 atoms): 7 to 8 s each on 16 vCPUs (AMD EPYC).", "HSE06 band edges of a bulk crystal in our DFT code, 2 runs (6 to 11 atoms): 8 to 10 s each on 16 vCPUs (AMD EPYC).", "r²SCAN+rVV10 relaxation of a slab in our DFT code, 2 runs (165 to 273 atoms): 218 to 2,251 s each on 16 vCPUs (Intel Xeon).", "r²SCAN+rVV10 single point of a slab in our DFT code (273 atoms): 2,167 s on 60 vCPUs (Intel Xeon).", "r²SCAN+rVV10 relaxation of a slab in our DFT code (108 atoms): 1,343 s on 16 vCPUs (Intel Xeon).", "r²SCAN+rVV10 single point of a slab in our DFT code (108 atoms): 989 s on 16 vCPUs (Intel Xeon).", "r²SCAN+rVV10 single point of a slab in our DFT code (165 atoms): 140 s on 16 vCPUs (Intel Xeon)."]}